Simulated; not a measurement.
{"formula": "HfVAl6", "space_group": "P4/mmm", "property": "magnetic ground state among collinear orders", "method": {"name": "r²SCAN", "program": "dft", "known_error": "On metals of V to Ni other than oxides and halides in our tests, it told rightly whether a magnet has a net moment or is an antiferromagnet in 82 of 96, made strong magnets' net moments 14% too large on average, and gave moments to 13 of 22 that have no magnetic order. Its competing phases and elements may have used any of our builds. Put on one zero, their energies agreed within 0.13 meV per atom in nine of ten, but about one magnetic run in fifty ended in another state."}, "notes": ["The moments are spins alone, and a site's is that within a sphere whose radius is about 0.4 of its atom's shortest bond.", "Moments that are too large can reverse the polarisation's sign, as they do in iron.", "The values leave out spin–orbit coupling.", "In our tests r²SCAN made most magnetic metals' net moments too large, a few by over half. A weak moment can be several times too large, and even a large one may not be real."], "caution": "Some of these results are doubtful; see the notes after them.", "structure": {"cell": {"a": 3.835, "c": 8.558}, "sites": [["Hf", "1a", 0, 0, 0], ["V", "1d", 0.5, 0.5, 0.5], ["Al", "1b", 0, 0, 0.5], ["Al", "1c", 0.5, 0.5, 0], ["Al", "4i", 0, 0.5, 0.261]], "relaxed_in": "r²SCAN", "starting_structure": "a guess, made by putting other elements into a structure that a learned potential had relaxed, and scaling its cell"}, "values": {"magnetic_order": "ferromagnetic", "kind_of_order_is_decided_in_this_method": false, "net_moment_μB_per_formula_unit": 0.1, "magnetisation_T": 0.009, "site_moments_μB": {"V": 0.14}, "spin_polarisation_at_fermi_level_percent": -8, "list_of_orders": [{"order": "parallel spins", "energy_meV_per_magnetic_atom": 0}, {"order": "spins opposed in all of the V–V pairs at 8.56 Å", "energy_meV_per_magnetic_atom": 0.9}, {"order": "no moments", "energy_meV_per_magnetic_atom": 2.5}]}, "ground_state": {"method": "r²SCAN", "program": "dft", "energy_above_hull_meV_per_atom": 23}, "notes_on_the_results": {"notes": ["By their coarse meshes of k-points, the list's energies can be several meV off.", "The polarisation is averaged over about 0.1 eV, and is negative since it favours the minority spin.", "The magnetic order is undecided, since the lowest states are too close to rank with confidence. The values are for one of them. DFT often gives a metal weak moments that the real one lacks, so this one's may not be real.", "No state is clearly lower than this one, of those found from seven collinear starts. The list's distances and energies, per V, are from rougher runs with fewer k-points, on the structure relaxed from parallel spins. With the full k-points, and relaxed only where that promised a gain, the best other state lies 0.1 meV per V lower. That is so slight that parallel spins are shown by convention."]}}